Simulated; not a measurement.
{"formula": "CaMgPd5P2", "space_group": "P4/mmm", "property": "Bader charges", "method": {"name": "r²SCAN, with Bader's analysis of the density", "program": "our DFT code", "known_error": "In our tests on over 100 crystals, our DFT code's and VASP's mean charges of an element differed by 0.01 e in the median, and by about 0.3 e at most, in perchlorates, where our DFT code's match a calculation with all the electrons."}, "notes": ["Sites are numbered by element in the order of the structure's list, and are given only where an element's atoms differ by 0.05 e or more.", "A Bader charge is not an oxidation state: in a salt it's usually smaller, and in an alloy it also counts how the atoms share the space.", "Our own script averages the atoms' charges, and gives any maximum of the density on a bond between two like atoms of a non-metal or metalloid to those atoms.", "Electrons between the atoms, as in an electride, count as an atom's unless the density has a maximum there."], "structure": {"cell": {"a": 4.08, "c": 8.522}, "sites": [["Ca", "1a", 0, 0, 0], ["Mg", "1b", 0, 0, 0.5], ["Pd", "1d", 0.5, 0.5, 0.5], ["Pd", "4i", 0, 0.5, 0.2735], ["P", "2h", 0.5, 0.5, 0.1277]], "relaxed_in": "r²SCAN", "starting_structure": "a guess, made by putting other elements into another crystal's structure, and relaxing or resizing it with learned potentials"}, "values": {"mean_charges_e": {"Ca": 1.43, "Mg": 1.6, "Pd": -0.46, "P": -0.36}, "charges_of_unlike_sites_e": {"Pd1": -0.57, "Pd2": -0.44}, "mean_basin_volumes_Å3": {"Ca": 12.2, "Mg": 5.6, "Pd": 18.4, "P": 16.0}}, "ground_state": {"method": "r²SCAN", "program": "our DFT code", "energy_above_hull_meV_per_atom": 0, "magnetic_order": "none"}, "run_times": {"this_property": ["Our DFT code, r²SCAN single point with Bader charges (9 atoms, 576 k-points): 28 s on 4 vCPUs (AMD EPYC)."]}}